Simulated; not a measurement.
{"series": "The ideal strength of D5₁₃ crystals in tension along [1 0 -1 0]", "what_changes": "the crystal", "about": "These values are gathered from the members' own records, and the series may have further members that aren't given here. A pair of members is compared in the methods that have both. The methods disagree on it if two put it in opposite orders, each by more than any stated margin, and it's otherwise too close to tell if one is within that margin. Signs are counted likewise. A percentage is null where the mean size is within the margin. Agreement between methods doesn't show that they're right.", "quantities": [{"quantity": "the peak stress, in GPa", "methods_and_checks": ["The ideal strength is the first peak of the true stress against the engineering strain, along a path that keeps the cell's periodicity and the symmetry that the load leaves. It is an upper bound for a crystal with no defects, and real ones usually fail far below it. Each functional followed its own path in VASP 6.6.1 (a patched build). On the cases calculated so far, the main method missed its check against published measurements, most of them taken from abstracts or at second hand: the limit in tension should be at least the strength of the best whiskers, nanowires and sheets, and was 2.4 times that at the median of 31 axes. But it was over 10% below in 5, mostly fcc metals along [1 1 0], whose measurements are themselves doubtful. Over all, the order was right in 84% of the pairs whose measurements differ by over 30%."], "members": [{"member": "D5₁₃ Ni2Al3", "r2SCAN": 20.5, "PBEsol": 18.5, "RPBE": 16.6}, {"member": "D5₁₃ Pd2Al3", "r2SCAN": 15.6, "PBEsol": 14.5, "RPBE": 12.4}], "agreement": {"margin": 0.2, "all methods": {"on_each_member's_sign": {"agree": 2, "disagree": 0}, "on_each_pair's_order": {"agree": 1, "disagree": 0}}, "PBEsol against r2SCAN": {"on_each_member's_sign": {"agree": 2, "disagree": 0}, "on_each_pair's_order": {"agree": 1, "disagree": 0}, "mean_difference": -1.55, "mean_absolute_difference_as_percent_of_the_mean_size": 8.6, "mean_absolute_difference_in_changes_between_members_as_percent_of_their_mean_size": 18.4}, "RPBE against r2SCAN": {"on_each_member's_sign": {"agree": 2, "disagree": 0}, "on_each_pair's_order": {"agree": 1, "disagree": 0}, "mean_difference": -3.55, "mean_absolute_difference_as_percent_of_the_mean_size": 19.7, "mean_absolute_difference_in_changes_between_members_as_percent_of_their_mean_size": 14.3}}}, {"quantity": "the strain at the peak, in per cent", "methods_and_checks": ["The ideal strength is the first peak of the true stress against the engineering strain, along a path that keeps the cell's periodicity and the symmetry that the load leaves. It is an upper bound for a crystal with no defects, and real ones usually fail far below it. Each functional followed its own path in VASP 6.6.1 (a patched build). On the cases calculated so far, the main method missed its check against published measurements, most of them taken from abstracts or at second hand: the limit in tension should be at least the strength of the best whiskers, nanowires and sheets, and was 2.4 times that at the median of 31 axes. But it was over 10% below in 5, mostly fcc metals along [1 1 0], whose measurements are themselves doubtful. Over all, the order was right in 84% of the pairs whose measurements differ by over 30%."], "members": [{"member": "D5₁₃ Ni2Al3", "r2SCAN": 17.5, "PBEsol": 17.5, "RPBE": 17.5}, {"member": "D5₁₃ Pd2Al3", "r2SCAN": 20.0, "PBEsol": 17.5, "RPBE": 20.0}], "agreement": {"margin": 2.0, "all methods": {"on_each_member's_sign": {"agree": 2, "disagree": 0}, "on_each_pair's_order": {"agree": 0, "disagree": 0, "too_close_to_tell": 1}}, "PBEsol against r2SCAN": {"on_each_member's_sign": {"agree": 2, "disagree": 0}, "on_each_pair's_order": {"agree": 0, "disagree": 0, "too_close_to_tell": 1}, "mean_difference": -1.25, "mean_absolute_difference_as_percent_of_the_mean_size": 6.7, "mean_absolute_difference_in_changes_between_members_as_percent_of_their_mean_size": 100.0}, "RPBE against r2SCAN": {"on_each_member's_sign": {"agree": 2, "disagree": 0}, "on_each_pair's_order": {"agree": 1, "disagree": 0}, "mean_difference": 0.0, "mean_absolute_difference_as_percent_of_the_mean_size": 0.0, "mean_absolute_difference_in_changes_between_members_as_percent_of_their_mean_size": 0.0}}}]}